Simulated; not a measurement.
{"formula": "TlRu2(P2O7)2", "space_group": "P-1", "property": "magnetic ground state among collinear orders", "method": {"name": "r²SCAN", "program": "dft", "known_error": "On insulators without a U in our tests, it told rightly whether a magnet has a net moment or is an antiferromagnet in 124 of 135, missed measured ordered moments by 0.4 μB on average, and gave an order to 9 of 22 that really have none. Its competing phases and elements may have used any of our builds. Put on one zero, their energies agreed within 0.13 meV per atom in nine of ten, but about one magnetic run in fifty ended in another state."}, "notes": ["The moments are spins alone, and a site's is that within a sphere whose radius is about 0.4 of its atom's shortest bond. That holds only a third to three quarters of a 4d or 5d ion's spin.", "A label such as Ru1 counts that element's sites, in the structure's order.", "The values with spin–orbit coupling rest on a further run, with no atom moved and the spins started along c. All the others leave it out.", "The ground state's band edges weren't searched for again with spin–orbit coupling, so its gap with that may be too wide. The ground state's two gaps alone don't show whether spin–orbit coupling has inverted the bands.", "The magnetic orders were compared without spin–orbit coupling, which is strong on Ru, and can change which is lowest."], "caution": "Some of these results are doubtful; see the notes after them.", "values": {"magnetic_order": "antiferromagnetic", "kind_of_order_is_decided_in_this_method": false, "net_moment_μB_per_formula_unit": 0.0, "site_moments_μB": {"Ru1": [0.68, -0.68], "Ru2": [1.03, -1.03], "O2": [0.05, -0.05], "O5": [0.04, -0.04]}, "with_spin_orbit": {"sizes_of_spin_moments_μB": {"Ru": {"from": 0.68, "to": 1.02}}}, "without_it_on_the_same_k_points": {"sizes_of_spin_moments_μB": {"Ru": {"from": 0.68, "to": 1.03}}}, "list_of_orders": [{"order": "parallel spins", "energy_meV_per_magnetic_atom": 0}, {"order": "spins opposed in none of the Ru1–Ru1 pairs at 4.81 Å, all of the Ru1–Ru2 pairs at 5.36 Å and all of the Ru1–Ru1 pairs at 7.25 Å", "energy_meV_per_magnetic_atom": 0.4}, {"order": "spins opposed in all of the Ru1–Ru1 pairs at 4.81 Å, none of the Ru1–Ru2 pairs at 5.36 Å and all of the Ru1–Ru1 pairs at 7.25 Å", "energy_meV_per_magnetic_atom": 4.0}, {"order": "the ground state's order (spins opposed in all of the Ru1–Ru1 pairs at 4.81 Å, all of the Ru1–Ru2 pairs at 5.36 Å and none of the Ru1–Ru1 pairs at 7.25 Å)", "energy_meV_per_magnetic_atom": 6.8}]}, "structure": {"cell": {"a": 4.814, "b": 7.267, "c": 7.903, "alpha": 91.07, "beta": 92.34, "gamma": 105.42}, "sites": [["Tl", "1a", 0, 0, 0], ["Ru", "1b", 0, 0, 0.5], ["Ru", "1e", 0.5, 0.5, 0], ["P", "2i", 0.0272, 0.618, 0.751], ["P", "2i", 0.383, 0.7553, 0.3098], ["O", "2i", 0.0963, 0.8022, 0.6604], ["O", "2i", 0.1227, 0.3653, 0.0828], ["O", "2i", 0.1898, 0.5485, 0.3609], ["O", "2i", 0.1981, 0.8963, 0.3137], ["O", "2i", 0.3021, 0.5568, 0.7901], ["O", "2i", 0.3647, 0.2028, 0.5633], ["O", "2i", 0.4636, 0.7384, 0.1236]], "relaxed_in": "r²SCAN", "starting_structure": "a guess, made by putting other elements into another crystal's structure, and relaxing or resizing it with learned potentials"}, "ground_state": {"method": "r²SCAN", "program": "dft", "energy_above_hull_meV_per_atom": 0}, "notes_on_the_results": {"notes": ["The lowest orders lie so close that the rougher and the final runs rank them differently, so the kind of order isn't decided.", "By their coarse meshes of k-points, the list's energies can be several meV off.", "Spins are opposed in all of the Ru1–Ru1 pairs at 4.81 Å and in all of the Ru2–Ru2 pairs at 4.81 Å. The spins form alternating (101) layers, 3.9 Å apart.", "This is the lowest state found from 13 collinear starts. The list's distances and energies, per Ru, are from rougher runs with fewer k-points, on the structure relaxed from parallel spins. With the two compared states relaxed and with the full k-points, this state lies 1.6 meV per Ru below parallel spins. The list leaves out further states, from +4.3 up.", "Without a U, the gap in r²SCAN of a compound with moments on an open d shell can be several times too narrow."]}}